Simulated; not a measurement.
{"series": "Paramagnetic Ag on a site of a group-IV crystal, at the charge +1, with S = 1", "what_changes": "the host or the site, and with them perhaps the atom that holds the spin", "about": "These values are gathered from the members' own records, and the series may have further members that aren't given here. A pair of members is compared in the methods that have both. The methods disagree on it if two put it in opposite orders, each by more than any stated margin, and it's otherwise too close to tell if one is within that margin. Signs are counted likewise. A percentage is null where the mean size is within the margin. Agreement between methods doesn't show that they're right.", "quantities": [{"quantity": "the isotropic hyperfine coupling of ¹⁰⁷Ag, in MHz", "methods_and_checks": ["These are calculated by DFT in VASP, in HSE06, a dielectric-dependent PBE0, r²SCAN and PBEsol, all at HSE06's static structure, with no spin–orbit coupling. Even in the hybrids, a small isotropic part can be off by tens of per cent or more for that reason, as each record's tests on radicals show. Each cell has one k-point. For the same spin density a coupling goes as 1/S. Against measured couplings, HSE06's median error in size was 7% for nuclei other than transition-metal guests' own, which passed our check, and 39% for those, which missed it: d³ and d⁵ ions were too small, and the d⁷ and d⁸ ions of Co, Ni and Cu too large."], "members": [{"member": "Ag_C(+1) in diamond", "note": "another state is close", "HSE06": 20.7, "DD-PBE0": 20.7, "r²SCAN": 32.3, "PBEsol": 13.8}, {"member": "Ag_Si(+1) in 3C-SiC", "note": "its own record has a further note", "HSE06": 39.3, "DD-PBE0": 34.3, "r²SCAN": 38.6, "PBEsol": 17.8}, {"member": "Ag_Si(+1) in 4H-SiC", "note": "on the hexagonal site of Si; averaged over more symmetry than its spin has in this cell", "HSE06": 43.5, "DD-PBE0": 37.4, "r²SCAN": 43.0, "PBEsol": 18.7}, {"member": "Ag_Si(+1) in SiGe, ordered as zinc blende (the real alloy is random)", "HSE06": 16.4, "DD-PBE0": 9.84, "r²SCAN": 16.7, "PBEsol": 3.04}, {"member": "Ag_Si(+1) in silicon", "note": "another state is close. In PBEsol this coupling differs between the one k-point and a mesh by 24% of the larger.", "HSE06": 14.8, "DD-PBE0": 12.3, "r²SCAN": 18.9, "PBEsol": 5.05}], "agreement": {"margin": 1.0, "all methods": {"on_each_member's_sign": {"agree": 5, "disagree": 0}, "on_each_pair's_order": {"agree": 8, "disagree": 1, "too_close_to_tell": 1}}, "DD-PBE0 against HSE06": {"on_each_member's_sign": {"agree": 5, "disagree": 0}, "on_each_pair's_order": {"agree": 9, "disagree": 1}, "mean_difference": -4.03, "mean_absolute_difference_as_percent_of_the_mean_size": 15.0, "mean_absolute_difference_in_changes_between_members_as_percent_of_their_mean_size": 20.8}, "r²SCAN against HSE06": {"on_each_member's_sign": {"agree": 5, "disagree": 0}, "on_each_pair's_order": {"agree": 9, "disagree": 1}, "mean_difference": 2.96, "mean_absolute_difference_as_percent_of_the_mean_size": 12.8, "mean_absolute_difference_in_changes_between_members_as_percent_of_their_mean_size": 36.4}, "PBEsol against HSE06": {"on_each_member's_sign": {"agree": 5, "disagree": 0}, "on_each_pair's_order": {"agree": 8, "disagree": 1, "too_close_to_tell": 1}, "mean_difference": -15.3, "mean_absolute_difference_as_percent_of_the_mean_size": 56.7, "mean_absolute_difference_in_changes_between_members_as_percent_of_their_mean_size": 59.2}}}, {"quantity": "the net spin in the space that is nearer to the guest than to any other atom, in electrons", "methods_and_checks": ["These are calculated by DFT in VASP, in HSE06, a dielectric-dependent PBE0, r²SCAN and PBEsol, all at HSE06's static structure, with no spin–orbit coupling. Even in the hybrids, a small isotropic part can be off by tens of per cent or more for that reason, as each record's tests on radicals show. Each cell has one k-point. For the same spin density a coupling goes as 1/S. Against measured couplings, HSE06's median error in size was 7% for nuclei other than transition-metal guests' own, which passed our check, and 39% for those, which missed it: d³ and d⁵ ions were too small, and the d⁷ and d⁸ ions of Co, Ni and Cu too large."], "members": [{"member": "Ag_C(+1) in diamond", "note": "another state is close", "HSE06": 0.304, "DD-PBE0": 0.308, "r²SCAN": 0.3, "PBEsol": 0.315}, {"member": "Ag_Si(+1) in 3C-SiC", "note": "its own record has a further note", "HSE06": 0.277, "DD-PBE0": 0.283, "r²SCAN": 0.281, "PBEsol": 0.284}, {"member": "Ag_Si(+1) in 4H-SiC", "note": "on the hexagonal site of Si; averaged over more symmetry than its spin has in this cell", "HSE06": 0.285, "DD-PBE0": 0.293, "r²SCAN": 0.292, "PBEsol": 0.296}, {"member": "Ag_Si(+1) in SiGe, ordered as zinc blende (the real alloy is random)", "HSE06": 0.284, "DD-PBE0": 0.257, "r²SCAN": 0.265, "PBEsol": 0.228}, {"member": "Ag_Si(+1) in silicon", "note": "another state is close", "HSE06": 0.305, "DD-PBE0": 0.285, "r²SCAN": 0.288, "PBEsol": 0.258}], "agreement": {"margin": 0.02, "all methods": {"on_each_member's_sign": {"agree": 5, "disagree": 0}, "on_each_pair's_order": {"agree": 1, "disagree": 1, "too_close_to_tell": 8}}, "DD-PBE0 against HSE06": {"on_each_member's_sign": {"agree": 5, "disagree": 0}, "on_each_pair's_order": {"agree": 2, "disagree": 0, "too_close_to_tell": 8}, "mean_difference": -0.0058, "mean_absolute_difference_as_percent_of_the_mean_size": 4.5, "mean_absolute_difference_in_changes_between_members_as_percent_of_their_mean_size": null}, "r²SCAN against HSE06": {"on_each_member's_sign": {"agree": 5, "disagree": 0}, "on_each_pair's_order": {"agree": 1, "disagree": 0, "too_close_to_tell": 9}, "mean_difference": -0.0058, "mean_absolute_difference_as_percent_of_the_mean_size": 3.5, "mean_absolute_difference_in_changes_between_members_as_percent_of_their_mean_size": null}, "PBEsol against HSE06": {"on_each_member's_sign": {"agree": 5, "disagree": 0}, "on_each_pair's_order": {"agree": 2, "disagree": 1, "too_close_to_tell": 7}, "mean_difference": -0.0148, "mean_absolute_difference_as_percent_of_the_mean_size": 9.1, "mean_absolute_difference_in_changes_between_members_as_percent_of_their_mean_size": null}}}]}